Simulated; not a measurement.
{"property": "ideal shear strength", "host": "MoS2", "host_structure": "2H", "load": "shear on (0 0 0 1) along [2 -1 -1 0]", "series": ["Ideal strengths of 2H-MoS2", "The ideal strength of 2H crystals in shear on (0 0 0 1) along [2 -1 -1 0]"], "definition": "The crystal's (0 0 0 1) planes, whose normal is z, are sheared evenly towards [2 -1 -1 0], which is x, with its atoms and the other five stresses relaxed. The ideal strength is the first peak of the true stress against the engineering strain, along a path that keeps the cell's periodicity and the symmetry that the load leaves. It is an upper bound for a crystal with no defects, and real ones usually fail far below it.", "method": "r²SCAN+rVV10, rev-vdW-DF2 and optB88-vdW each relaxed the crystal and followed its own path, in VASP 6.6.1 (a patched build), in a cell of 6 atoms with 1,024 k-points and Gaussian smearing of 0.1 eV. All values are from plane waves to 600 eV and the PAW datasets Mo_sv_GW and S_h. Stresses were corrected for the basis's Pulay stress. An optimiser of ours relaxed whatever the load's symmetry leaves free, until what was left should change the stress by about 1% or 0.02 GPa, though a point, even the peak, can be some 6% high where the crystal is about to give way. The highest point was then nudged, within that symmetry, and relaxed again more tightly. A fall of under 2% or 0.03 GPa isn't counted as a peak. The peak is the highest calculated point, so its strain can be off by half a step, and its stress can be about 2% low. The runs had no spin. r²SCAN+rVV10's path was tested near its highest stress, and further back if it was unstable there. The test took the phonons by finite displacements (Phonopy), at the 4 wavevectors of a supercell of 24 atoms with 64 k-points, and long waves in every direction from the elastic constants under that stress. It misses instabilities at other wavevectors, and any that has healed by that strain. Wavevectors are in the conventional cell's reciprocal vectors. Gaps are those on the k-mesh. There is no spin–orbit coupling, zero-point motion or temperature.", "known_errors": "On the cases calculated so far, the main method missed its check against published measurements, most of them taken from abstracts or at second hand: a crystal's lowest limit in shear differed from the stress at an indenter's first pop-in by 38% (1.9 GPa) at the median of 22 crystals, and was the higher in 12, and the order was right in 83% of the pairs whose measurements differ by over 30%. In a sample of cases, a finer k-mesh with less smearing moved most peaks by under 1%, but several metals' by up to 7%. Where a curve pauses, the mesh can also decide whether that pause counts as the first peak, and so change the value severalfold. Single points in a second code, our DFT code, on the same structures gave most peak stresses within 2%, and all over 1 GPa within 6%. ", "peak_stress_GPa": {"r2SCAN+rVV10": 0.65}, "strain_at_the_peak_percent": {"r2SCAN+rVV10": 7.0, "rev-vdW-DF2": 7.0, "optB88-vdW": 7.0}, "how_the_path_ends": {"r2SCAN+rVV10, rev-vdW-DF2 and optB88-vdW": "The stress passes through a smooth peak."}, "earlier_instability": "In r²SCAN+rVV10 no tested phonon or long wave is clearly unstable at a strain of 6.1%, where the stress is 99% of its highest.", "peak_stress_over_modulus_under_this_load_r2SCAN+rVV10": 0.042, "unstrained_crystal": {"space_group": "P6_3/mmc (194)", "conventional_cell_to_which_the_indices_refer": {"r2SCAN+rVV10": {"a_ang": 3.174, "c_ang": 12.426, "gamma": 120.0}, "rev-vdW-DF2": {"a_ang": 3.169, "c_ang": 12.362, "gamma": 120.0}, "optB88-vdW": {"a_ang": 3.194, "c_ang": 12.476, "gamma": 120.0}}, "modulus_under_this_load_from_the_elastic_constants_r2SCAN+rVV10_GPa": 15.5, "the_same_from_a_parabola_through_the_path's_first_three_points_r2SCAN+rVV10_GPa": 16.0, "structure_r2SCAN+rVV10": {"cell_ang": [[3.174, 0.0, 0.0], [-1.587, 2.749, 0.0], [0.0, 0.0, 12.426]], "atoms_ang": ["Mo 0.000 1.833 3.106", "Mo 1.587 0.916 9.319", "S 0.000 1.833 7.764", "S 1.587 0.916 1.551", "S 1.587 0.916 4.662", "S 0.000 1.833 10.875"]}}, "path_r2SCAN+rVV10": {"columns": ["strain_percent", "stress_GPa", "energy_meV_per_atom", "volume_change_percent", "strain_along_z_percent", "the_Mo–S_bond_that_stretches_most_ang", "space_between_layers_ang", "gap_eV"], "rows": ["0.0 | 0.0 | 0.0 | 0.0 | 0.0 | 2.404 | 3.103 | 1.02", "1.4 | 0.21 | 0.2 | 0.0 | 0.0 | 2.404 | 3.104 | 1.02", "3.5 | 0.49 | 1.0 | 0.3 | 0.2 | 2.405 | 3.118 | 1.03", "5.2 | 0.62 | 2.1 | 0.5 | 0.5 | 2.405 | 3.136 | 1.05", "6.1 | 0.65 | 2.7 | 0.7 | 0.7 | 2.405 | 3.147 | 1.06", "7.0 | 0.65 | 3.4 | 1.0 | 0.9 | 2.405 | 3.162 | 1.07", "7.9 | 0.64 | 4.0 | 1.1 | 1.0 | 2.405 | 3.168 | 1.07", "8.8 | 0.61 | 4.6 | 1.2 | 1.2 | 2.405 | 3.179 | 1.08", "10.5 | 0.51 | 5.7 | 1.5 | 1.5 | 2.405 | 3.197 | 1.1"]}, "tests_of_stability_r2SCAN+rVV10": {"columns": ["strain_percent", "lowest_phonon", "stiffness_of_the_softest_long_wave_GPa"], "rows": ["6.1 | 0.60 THz at Γ | 2.1"]}, "path_rev-vdW-DF2_strain_percent_and_stress_GPa": "0.0 0.0; 1.4 0.22; 3.5 0.5; 5.2 0.63; 6.1 0.66; 7.0 0.67; 7.9 0.65; 8.8 0.63; 10.5 0.52", "path_optB88-vdW_strain_percent_and_stress_GPa": "0.0 0.0; 1.4 0.18; 3.5 0.42; 5.2 0.52; 6.1 0.54; 7.0 0.55; 7.9 0.54; 8.8 0.51; 10.5 0.41", "at_the_highest_stress_r2SCAN+rVV10": {"space_group": "C2/c (15)", "stresses_xx_yy_zz_yz_xz_xy_GPa_tension_positive": [0.01, 0.02, 0.02, 0.0, 0.65, 0.0], "bonds_in_the_cell_with_their_lengths_unstrained_and_here_ang": ["4 Mo–S: 2.40 to 2.41", "8 Mo–S: 2.40 to 2.40"], "structure": {"cell_ang": [[3.173, 0.0, 0.0], [-1.586, 2.75, 0.0], [0.87, 0.0, 12.543]], "atoms_ang": ["Mo 0.217 1.764 3.136", "Mo 2.239 0.987 9.407", "S 0.650 1.904 7.852", "S 1.801 0.846 1.581", "S 1.807 0.846 4.691", "S 0.655 1.904 10.962"]}}, "run_times": ["r²SCAN+rVV10 relaxation of the crystal, in VASP (6 atoms): 670 s on 16 vCPUs (Intel Xeon).", "r²SCAN+rVV10 relaxations along the path, in VASP, 3 runs (6 atoms): 656 to 1,228 s each on 16 vCPUs (AMD EPYC, Intel Xeon).", "r²SCAN+rVV10 phonons and stiffness of the unstrained crystal, in VASP (24 atoms): 1,670 s on 32 vCPUs (AMD EPYC).", "r²SCAN+rVV10 phonons and stiffness of the strained crystal, in VASP (24 atoms): 4,420 s on 32 vCPUs (AMD EPYC).", "rev-vdW-DF2 relaxation of the crystal, in VASP (6 atoms): 238 s on 16 vCPUs (AMD EPYC).", "rev-vdW-DF2 relaxations along the path, in VASP (6 atoms): 1,436 s on 16 vCPUs (AMD EPYC).", "optB88-vdW relaxation of the crystal, in VASP (6 atoms): 146 s on 16 vCPUs (Intel Xeon).", "optB88-vdW relaxations along the path, in VASP, 2 runs (6 atoms): 416 to 1,247 s each on 16 vCPUs (AMD EPYC)."]}